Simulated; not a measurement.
{"series": "Adsorption of the methylaluminium chlorides on InP(100)-(2×2), ending in P dimers with one H each", "what_changes": "the number of Cl", "about": "These values are gathered from the members' own records, and the series may have further members that aren't given here. A pair of members is compared in the methods that have both. The methods disagree on it if two put it in opposite orders, each by more than any stated margin, and it's otherwise too close to tell if one is within that margin. Signs are counted likewise. A percentage is null where the mean size is within the margin. Agreement between methods doesn't show that they're right.", "quantities": [{"quantity": "adsorption energy, in eV", "methods_and_checks": ["Plane-wave PAW DFT, with one adsorbate in a periodic slab's cell. A learned potential proposed the poses, r²SCAN+rVV10 relaxed the best, and the other functionals took its lowest structure, which they relaxed again on metals and left as it was elsewhere, so another form may be lower in them. Each value is for the lowest structure found in which the adsorbate stays whole, counted from the clean slab and the free adsorbate, and is negative for binding. A member that reacted in every start, or in effect in its lowest structure, is missing. Reactions weren't searched for and no barrier was calculated, so a member with no remark on a lower product may be only metastable too. Members can also differ in their cell, as each one's coverage shows, and unlike surfaces in their slab's thickness and in how fully they're ended."], "members": [{"member": "AlMe3", "note": "0.7 per nm²; Al bonded to the surface's P at 2.51 Å; counted from the monomer, though its vapour can be largely dimers; the search also met a lower product of a reaction, at -2.12 eV in r²SCAN+rVV10; its class is unchecked against measurements", "r²SCAN+rVV10": -1.11, "rev-vdW-DF2": -0.97, "RPBE-D3": -1.01, "HSE06-D3": -1.28, "ωB97M-V": -1.13}, {"member": "AlMe2Cl", "note": "0.7 per nm²; Al bonded to the surface's P at 2.47 Å; counted from the monomer, though its vapour can be largely dimers; the search also met a lower product of a reaction, at -2.14 eV in r²SCAN+rVV10; its class is unchecked against measurements", "r²SCAN+rVV10": -1.41, "rev-vdW-DF2": -1.25, "RPBE-D3": -1.27, "HSE06-D3": -1.61, "ωB97M-V": -1.44}, {"member": "AlCl3", "note": "0.7 per nm²; Al bonded to the surface's P at 2.39 Å; counted from the monomer, though its vapour can be largely dimers; its class is unchecked against measurements", "r²SCAN+rVV10": -1.83, "rev-vdW-DF2": -1.64, "RPBE-D3": -1.69, "HSE06-D3": -2.08, "ωB97M-V": -1.89}], "agreement": {"margin": 0.05, "all methods": {"on_each_member's_sign": {"agree": 3, "disagree": 0}, "on_each_pair's_order": {"agree": 3, "disagree": 0}}, "rev-vdW-DF2 against r²SCAN+rVV10": {"on_each_member's_sign": {"agree": 3, "disagree": 0}, "on_each_pair's_order": {"agree": 3, "disagree": 0}, "mean_difference": 0.163, "mean_absolute_difference_as_percent_of_the_mean_size": 11.3, "mean_absolute_difference_in_changes_between_members_as_percent_of_their_mean_size": 6.9}, "RPBE-D3 against r²SCAN+rVV10": {"on_each_member's_sign": {"agree": 3, "disagree": 0}, "on_each_pair's_order": {"agree": 3, "disagree": 0}, "mean_difference": 0.127, "mean_absolute_difference_as_percent_of_the_mean_size": 8.7, "mean_absolute_difference_in_changes_between_members_as_percent_of_their_mean_size": 5.6}, "HSE06-D3 against r²SCAN+rVV10": {"on_each_member's_sign": {"agree": 3, "disagree": 0}, "on_each_pair's_order": {"agree": 3, "disagree": 0}, "mean_difference": -0.207, "mean_absolute_difference_as_percent_of_the_mean_size": 14.3, "mean_absolute_difference_in_changes_between_members_as_percent_of_their_mean_size": 11.1}, "ωB97M-V against r²SCAN+rVV10": {"on_each_member's_sign": {"agree": 3, "disagree": 0}, "on_each_pair's_order": {"agree": 3, "disagree": 0}, "mean_difference": -0.0367, "mean_absolute_difference_as_percent_of_the_mean_size": 2.5, "mean_absolute_difference_in_changes_between_members_as_percent_of_their_mean_size": 5.6}}}]}